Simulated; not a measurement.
{"series": "Paramagnetic Mn on a cation's site, where that cation's formal charge and the defect's charge add to +6, with S = 5/2", "what_changes": "the host or the site, and with them perhaps the atom that holds the spin", "about": "These values are gathered from the members' own records, and the series may have further members that aren't given here. A pair of members is compared in the methods that have both. The methods disagree on it if two put it in opposite orders, each by more than any stated margin, and it's otherwise too close to tell if one is within that margin. Signs are counted likewise. A percentage is null where the mean size is within the margin. Agreement between methods doesn't show that they're right.", "quantities": [{"quantity": "the isotropic hyperfine coupling of ⁵⁵Mn, in MHz", "methods_and_checks": ["These are calculated by DFT in VASP, in HSE06, a dielectric-dependent PBE0, r²SCAN and PBEsol, all at HSE06's static structure, with no spin–orbit coupling. Even in the hybrids, a small isotropic part can be off by tens of per cent or more for that reason, as each record's tests on radicals show. Each cell has one k-point. For the same spin density a coupling goes as 1/S. Against measured couplings, HSE06's median error in size was 7% for nuclei other than transition-metal guests' own, which passed our check, and 39% for those, which missed it: d³ and d⁵ ions were too small, and the d⁷ and d⁸ ions of Co, Ni and Cu too large."], "members": [{"member": "Mn_Hf(+2) in hafnon, HfSiO₄", "note": "another state is close", "HSE06": -85.1, "DD-PBE0": -86.0, "PBEsol": -80.2}, {"member": "Mn_Hf(+2) in monoclinic HfO₂", "HSE06": -80.0, "DD-PBE0": -80.0, "PBEsol": -73.2}]}, {"quantity": "the net spin in the space that is nearer to the guest than to any other atom, in electrons", "methods_and_checks": ["These are calculated by DFT in VASP, in HSE06, a dielectric-dependent PBE0, r²SCAN and PBEsol, all at HSE06's static structure, with no spin–orbit coupling. Even in the hybrids, a small isotropic part can be off by tens of per cent or more for that reason, as each record's tests on radicals show. Each cell has one k-point. For the same spin density a coupling goes as 1/S. Against measured couplings, HSE06's median error in size was 7% for nuclei other than transition-metal guests' own, which passed our check, and 39% for those, which missed it: d³ and d⁵ ions were too small, and the d⁷ and d⁸ ions of Co, Ni and Cu too large."], "members": [{"member": "Mn_Hf(+2) in hafnon, HfSiO₄", "note": "another state is close", "HSE06": 3.032, "DD-PBE0": 3.044, "r²SCAN": 2.879, "PBEsol": 2.747}, {"member": "Mn_Hf(+2) in monoclinic HfO₂", "HSE06": 2.956, "DD-PBE0": 2.922, "r²SCAN": 2.82, "PBEsol": 2.718}], "agreement": {"margin": 0.02, "all methods": {"on_each_member's_sign": {"agree": 2, "disagree": 0}, "on_each_pair's_order": {"agree": 1, "disagree": 0}}, "DD-PBE0 against HSE06": {"on_each_member's_sign": {"agree": 2, "disagree": 0}, "on_each_pair's_order": {"agree": 1, "disagree": 0}, "mean_difference": -0.011, "mean_absolute_difference_as_percent_of_the_mean_size": 0.8, "mean_absolute_difference_in_changes_between_members_as_percent_of_their_mean_size": 60.5}, "r²SCAN against HSE06": {"on_each_member's_sign": {"agree": 2, "disagree": 0}, "on_each_pair's_order": {"agree": 1, "disagree": 0}, "mean_difference": -0.145, "mean_absolute_difference_as_percent_of_the_mean_size": 4.8, "mean_absolute_difference_in_changes_between_members_as_percent_of_their_mean_size": 22.4}, "PBEsol against HSE06": {"on_each_member's_sign": {"agree": 2, "disagree": 0}, "on_each_pair's_order": {"agree": 1, "disagree": 0}, "mean_difference": -0.262, "mean_absolute_difference_as_percent_of_the_mean_size": 8.7, "mean_absolute_difference_in_changes_between_members_as_percent_of_their_mean_size": 61.8}}}]}